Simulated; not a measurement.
{"material": "P6₃/mmc Zr(0001) on I-43m Li₃NbO₄(110)", "family": "metals on semiconductors and insulators", "design": {"substrate": "Li3NbO4", "film": "Zr", "fit": 1}, "method": "One abrupt interface between two stoichiometric slabs in vacuum, at 0 K, with the film strained to the substrate. Indices are on the axes of each space group's standard setting. Each crystal was relaxed beforehand in r²SCAN+rVV10 in VASP. The learned potential PET-MAD ranked its faces and endings, and with D3 chose the arrangement, and but for magnetic metals and some other magnets set the film's thinning and inner displacements and each slab's far face, which DFT holds as they are. r²SCAN+rVV10 in our DFT code (PAW, 480 eV, dipole correction) relaxed up to 6 Å on each side of the interface, and the same atoms of each slab alone, for up to three pairs of endings. The values are those of the pair with the highest work of separation less the cost of its two cuts, which is the potential's less what the bare slabs gain in DFT. Band edges are those of the unstrained bulk crystals in HSE06, plus any spin–orbit shift from r²SCAN in VASP, lined up by the atoms' potentials in each slab's middle, and followed to the interface along any field there.", "check_against_measurements": {"summary": "The barriers were compared with published measurements on 249 pairs, whatever face was measured and with a pair's two barriers related by its measured gap, and were 0.45 eV off for electrons and 0.53 for holes (root mean square), with the largest misses on wide gaps. Their differences between two substrates under one metal beat predicting none, though for electrons only narrowly without the gaps of over 5 eV, but those between two metals on one substrate didn't: they were 0.44 eV off against 0.38, though 70% of those measured at 0.2 eV or more had the right sign. The works were compared with those of 62 pairs, mostly from liquid drops on ceramics or glass and then raised by 28% (the median by which the solid metals' calculated surface energies exceed their liquids' measured surface tensions), and were 0.76 J/m² too high on average, most of all on nitrides, SiC and diamond, and their differences were worse than predicting none (1.04 against 0.54 J/m²). The dipole is unchecked. Where two metals' barriers were calculated to differ by 0.65 eV or more, the measured difference was typically a third of that, so a ranking of metals is the calculation's, and may not hold in real contacts. The 25 electron barriers that were calculated at 0.6 eV or less, with 1.5 eV or more for holes, were 0.5 eV too low on average. About a fifth of the library was added after this comparison: most of its magnets, ordered alloys and semimetals, every crystal of over 24 atoms, and those with Pr, Nd or a noble gas. Eleven electron barriers with those metals, seven of them Cr's, were then 0.77 eV off, or 0.43 without Cr on BN, which was 2.2 eV too low. Three more were stopped unfinished.", "properties": {"electron barrier": {"bar": "missed, with an error in a change of substrate of 0.63 eV, against a bar of 0.40 and 1.31 for predicting no change", "least_change_taken_as_resolved": "0.65 eV"}, "hole barrier": {"bar": "missed, with an error in a change of substrate of 0.80 eV, against a bar of 0.40 and 1.71 for predicting no change", "least_change_taken_as_resolved": "0.8 eV"}}, "failed": {"a barrier's change between two metals on one substrate": "an error of 0.44 eV, against a bar of 0.40 and 0.38 for predicting no change", "work of separation": "an error in a change of 1.04 J/m², against a bar of 0.45 and 0.54 for predicting no change"}}, "known_limit": "Against measurements of liquid metals on crystals with a gap, this method's works of separation did worse than predicting no change. They are those of ideal, clean faces, and can be many times the measured ones, above all on diamond, SiC and nitrides.", "warnings": ["Only those faces of Li₃NbO₄ that have small cells were tried, so it may have one of lower energy.", "Nothing tests how far the two crystals would react in time, or whether this interface could be grown. Other faces, endings or oxygen contents can give very different values."], "caution": "Some of these results are doubtful; see the notes after them.", "substrate": {"formula": "Li3NbO4", "space_group": "I-43m", "lattice_lengths_A": [8.359, 8.359, 8.359], "face": "(110)", "cells_in_the_ending": 1, "outer_planes_before_relaxing": "Li₂O₂, Li₃NbO₃ at 1.5 Å, O at 1.7 Å (the cut goes through a plane of Li₄O₄, and leaves it partly filled, with Li₂O₂)", "on_the_relaxed_bare_face": "each element's outermost atom lies at a depth of 0.0 Å for O, 0.1 Å for Li and 1.1 Å for Nb", "hse06_gap_eV": 5.48, "r2scan_rvv10_gap_without_spin_orbit_coupling_eV": 4.44, "spin_orbit_coupling_included": true, "bare_ionisation_energy_eV": 7.27, "bare_electron_affinity_eV": 1.78}, "film": {"formula": "Zr", "space_group": "P6_3/mmc", "lattice_lengths_A": [3.236, 3.236, 5.14], "face": "(0001)", "cells_in_the_ending": 1, "outer_planes_before_relaxing": "Zr, Zr at 2.6 Å", "note": "The lattice lengths are the unstrained crystal's, and the bare levels the strained film's.", "bare_work_function_eV": 4.39}, "fit": "11 cells of Zr(0001) on 2 of Li₃NbO₄(110), with [5-4-10] along [001], in 98.8 Å² and 247 atoms; the film is strained by +2.8% and −3.6% in the plane and +0.0% along its normal", "values": {"electron_barrier_eV": 0.58, "hole_barrier_eV": 4.9, "work_of_separation_J_per_m2": 1.7, "shortest_distance_across_A": 2.16, "interface_dipole_eV": 2.03}, "standard_errors": {}, "definitions": {"electron_barrier_eV": "The substrate's conduction edge less the Fermi level.", "hole_barrier_eV": "The Fermi level less the substrate's valence edge.", "work_of_separation_J_per_m2": "The energy to part the interface into two relaxed slabs, with the film still strained.", "shortest_distance_across_A": "The shortest distance between an atom of the substrate and one of the film.", "interface_dipole_eV": "How far joining raises the film's levels against the substrate's, from where a common vacuum level puts them."}, "search": ["the learned potential PET-MAD, with D3's dispersion, relaxed 48 placings of 2 pairs of endings, and has a work of separation of 2.06 J/m² for this one", "Li₃NbO₄ ends, before relaxing and in one cell of its face, in Li₂O₂, Li₃NbO₃ at 1.5 Å, O at 1.7 Å (the cut goes through a plane of Li₄O₄, and leaves it partly filled, with Li₂O₂)", "Zr ends, before relaxing and in one cell of its face, in Zr, Zr at 2.6 Å"], "other_endings": ["in the same DFT with Li₃NbO₄ ending in Li₂O₂, Li₃NbO₃ at 1.4 Å, O at 1.5 Å, Li₂Nb₂O₄ at 2.9 Å (the cut goes through a plane of Li₄O₄, and leaves it partly filled, with Li₂O₂), which ranks 0.16 J/m² behind: electron barrier 0.55 eV, hole barrier 4.93 eV, dipole +2.07 eV and work of separation 1.43 J/m², with a bare ionisation energy of 7.25 eV for Li₃NbO₄ and Zr–O nearest across (its joined cell's furthest atom, of Zr, moved 1.04 Å)"], "bonding": "shortest distance across 2.16 Å (Zr–O, the film's atom first); contacts within 1.17 times their covalent radii and 0.7 Å of both atoms' shortest: Zr–O 17.2 per nm² at 2.16–2.55 Å, Zr–Li 10.1 per nm² at 2.62–3.48 Å, Zr–Nb 4.0 per nm² at 2.80–2.89 Å", "structure": {"cell_A": [[4.826, 6.825, 0.0], [-9.653, 6.825, 0.0], [0.0, 0.0, 43.2]], "symbols": "Li O O Li Nb Li Li O Li O O O Li Li Nb Nb O O O O O O O Li O Li Li Nb Li Li O O O O Li Li Nb Li Li O Li O O O Li Li Nb Nb O O O O O O O Li O Li Li Nb Li Li O O O O Li Li Nb Li Li O Li O O O Li Li Nb Nb O O O O O O O Li O Li Li Nb Li O O Li Li O O Li Nb Li Li O Li O O O Li Li Nb Nb O O O O O O O Li O Li Li Nb Li Li O O O O Li Li Nb Li Li O Li O O O Li Li Nb Nb O O O O O O O Li O Li Li Nb Li Li O O O O Li Li Nb Li Li O Li O O O Li Li Nb Nb O O O O O O O Li O Li Li Nb Li O O Li Zr Zr Zr Zr Zr Zr Zr Zr Zr Zr Zr Zr Zr Zr Zr Zr Zr Zr Zr Zr Zr Zr Zr Zr Zr Zr Zr Zr Zr Zr Zr Zr Zr Zr Zr Zr Zr Zr Zr Zr Zr Zr Zr Zr Zr Zr Zr Zr Zr Zr Zr Zr Zr Zr Zr", "substrate_atoms": 192, "positions_from_the_learned_potential_A": [[-2.98, 8.28, 7.14], [3.22, 6.82, 6.99], [-4.22, 11.71, 7.04], [-5.18, 10.15, 7.25], [-5.44, 12.57, 8.08], [-5.26, 7.38, 8.38], [-0.54, 4.41, 8.41], [-6.49, 11.0, 8.37], [-7.67, 9.55, 8.71], [-4.09, 9.22, 8.39], [0.63, 5.96, 8.54], [-9.04, 7.64, 8.49], [1.82, 4.97, 9.81], [-5.54, 10.11, 9.92], [-7.58, 6.81, 9.83], [-0.65, 1.89, 9.9], [-4.03, 6.78, 9.84], [-1.81, 5.27, 9.86], [0.57, 3.33, 9.83], [-6.65, 8.46, 9.86], [0.53, 0.8, 11.22], [0.53, 6.03, 11.32], [-4.18, 9.33, 11.27], [-7.74, 9.51, 11.32], [-6.58, 11.16, 11.31], [-0.5, 4.29, 11.47], [-5.5, 7.73, 11.49], [4.14, 5.86, 11.51], [1.68, 5.17, 12.72], [-5.34, 10.13, 12.72], [-4.26, 11.99, 12.73], [3.07, 6.81, 12.73], [0.66, 3.39, 12.88], [-6.67, 8.58, 12.88], [-0.51, 6.72, 12.9], [-3.15, 8.58, 12.9], [1.73, 2.45, 14.1], [-0.66, 4.34, 14.15], [-5.34, 7.66, 14.15], [-9.0, 7.75, 14.31], [4.31, 6.1, 14.33], [0.66, 5.92, 14.34], [-4.29, 9.42, 14.34], [2.96, 4.19, 14.41], [-3.07, 8.37, 15.76], [-0.73, 6.72, 15.76], [-5.2, 10.24, 15.76], [1.73, 5.34, 15.76], [0.76, 3.41, 15.76], [-6.69, 8.68, 15.76], [2.98, 6.74, 15.76], [-4.29, 11.88, 15.76], [2.96, 4.19, 17.11], [-4.29, 9.42, 17.19], [0.66, 5.92, 17.19], [-5.34, 12.93, 17.19], [-9.0, 7.75, 17.22], [-5.34, 7.66, 17.38], [-0.66, 4.34, 17.38], [1.73, 2.45, 17.43], [-3.15, 8.58, 18.63], [-0.51, 6.72, 18.63], [-6.67, 8.58, 18.64], [0.66, 3.39, 18.64], [3.07, 6.81, 18.79], [-4.26, 11.99, 18.79], [-5.34, 10.13, 18.81], [1.68, 5.17, 18.81], [-5.52, 12.67, 20.0], [-5.52, 7.73, 19.99], [-0.46, 4.29, 19.97], [-6.59, 11.15, 20.2], [-7.72, 9.54, 20.16], [-4.17, 9.36, 20.21], [0.54, 6.03, 20.33], [-9.08, 7.59, 20.27], [1.82, 4.96, 21.63], [-5.55, 10.18, 21.57], [-0.36, 6.83, 21.77], [-0.64, 1.91, 21.47], [-4.05, 6.86, 21.73], [-1.84, 5.34, 21.76], [0.56, 3.37, 21.58], [-6.69, 8.47, 21.76], [0.54, 0.89, 22.94], [0.54, 6.02, 23.27], [-4.17, 9.35, 23.02], [1.77, 2.71, 22.92], [2.93, 4.33, 23.11], [-0.63, 4.31, 22.99], [-5.36, 7.53, 23.03], [4.16, 5.94, 23.43], [-5.72, 9.83, 23.92], [-3.93, 12.34, 24.74], [2.92, 7.17, 24.69], [-2.79, 8.93, 24.19], [-0.57, 1.46, 7.14], [-4.02, 6.82, 6.99], [-1.81, 4.89, 7.04], [-2.77, 3.32, 7.25], [-3.03, 5.74, 8.08], [1.98, 7.38, 8.38], [-2.96, 11.23, 8.41], [-4.08, 4.17, 8.37], [-0.44, 9.55, 8.71], [-1.67, 2.39, 8.39], [-6.61, 5.96, 8.54], [-1.8, 7.64, 8.49], [-5.42, 4.97, 9.81], [-3.12, 3.28, 9.92], [-0.34, 6.81, 9.83], [-3.06, 8.71, 9.9], [3.21, 6.78, 9.84], [-4.23, 12.1, 9.86], [-1.84, 10.15, 9.83], [0.58, 8.46, 9.86], [-1.88, 7.62, 11.22], [-6.71, 6.03, 11.32], [-1.76, 2.51, 11.27], [-0.5, 9.51, 11.32], [-4.16, 4.33, 11.31], [-2.91, 11.11, 11.47], [1.73, 7.73, 11.49], [-3.1, 5.86, 11.51], [-5.56, 5.17, 12.72], [-2.92, 3.31, 12.72], [-1.85, 5.16, 12.73], [-4.17, 6.81, 12.73], [-1.76, 10.22, 12.88], [0.57, 8.58, 12.88], [-7.75, 6.72, 12.9], [-0.73, 1.76, 12.9], [-0.68, 9.28, 14.1], [-3.07, 11.17, 14.15], [1.9, 7.66, 14.15], [-1.76, 7.75, 14.31], [-2.92, 6.1, 14.33], [-6.58, 5.92, 14.34], [-1.88, 2.59, 14.34], [-4.28, 4.19, 14.41], [-0.66, 1.55, 15.76], [-7.97, 6.72, 15.76], [-2.78, 3.41, 15.76], [-5.51, 5.34, 15.76], [-1.65, 10.24, 15.76], [0.55, 8.68, 15.76], [-4.26, 6.74, 15.76], [-1.88, 5.06, 15.76], [-4.28, 4.19, 17.11], [-1.88, 2.59, 17.19], [-6.58, 5.92, 17.19], [-2.92, 6.1, 17.19], [-1.76, 7.75, 17.22], [1.9, 7.66, 17.38], [-3.07, 11.17, 17.38], [-0.68, 9.28, 17.43], [-0.73, 1.76, 18.63], [-7.75, 6.72, 18.63], [0.57, 8.58, 18.64], [-1.76, 10.22, 18.64], [-4.17, 6.81, 18.79], [-1.85, 5.16, 18.79], [-2.92, 3.31, 18.81], [-5.56, 5.17, 18.81], [-3.09, 5.86, 20.01], [1.71, 7.75, 19.99], [-2.88, 11.11, 19.97], [-4.16, 4.36, 20.26], [-0.48, 9.52, 20.22], [-1.79, 2.51, 20.15], [-6.72, 6.03, 20.28], [-1.84, 7.61, 20.36], [-5.39, 4.94, 21.83], [-3.14, 3.34, 21.63], [-7.65, 6.83, 21.68], [-3.06, 8.75, 21.56], [3.18, 6.82, 21.69], [-4.29, 12.08, 21.73], [-1.84, 10.17, 21.72], [0.57, 8.47, 21.74], [-1.78, 7.75, 23.12], [-6.75, 5.97, 23.1], [-1.7, 2.51, 22.9], [-0.39, 9.59, 23.15], [-4.06, 4.25, 23.2], [-3.08, 11.17, 22.97], [1.95, 7.68, 22.99], [-3.06, 5.98, 23.44], [-2.75, 3.31, 24.01], [-1.78, 4.81, 24.66], [-4.73, 6.4, 24.63], [-0.49, 1.89, 24.15], [-4.19, 7.73, 36.21], [-2.37, 7.87, 33.79], [-4.16, 7.71, 31.18], [-2.38, 7.85, 28.67], [-4.12, 7.68, 26.24], [-4.63, 10.83, 36.21], [-2.8, 10.97, 33.79], [-4.6, 10.81, 31.18], [-2.98, 11.03, 28.68], [-4.52, 10.82, 26.2], [-6.82, 5.86, 36.21], [-5.0, 6.0, 33.79], [-6.79, 5.85, 31.18], [-5.21, 5.89, 28.46], [-6.73, 5.92, 25.32], [1.95, 5.24, 36.21], [3.78, 5.38, 33.79], [1.98, 5.23, 31.18], [3.49, 5.36, 28.36], [2.02, 5.11, 25.02], [-0.24, 0.28, 36.21], [-8.07, 7.25, 33.79], [-0.21, 0.27, 31.18], [-8.13, 7.16, 28.64], [-0.16, 0.13, 26.1], [-7.26, 8.97, 36.21], [-5.44, 9.11, 33.79], [-7.23, 8.95, 31.18], [-5.44, 9.09, 28.73], [-7.25, 8.98, 26.38], [-1.12, 6.48, 36.21], [0.71, 6.62, 33.79], [-1.09, 6.47, 31.18], [0.48, 6.47, 28.18], [-1.03, 6.82, 25.21], [1.52, 8.35, 36.21], [-1.49, 1.66, 33.79], [1.54, 8.33, 31.18], [-1.45, 1.64, 28.62], [1.76, 8.24, 26.16], [-0.68, 3.38, 36.21], [1.14, 3.52, 33.79], [-0.65, 3.37, 31.18], [1.1, 3.53, 28.72], [-0.68, 3.8, 26.24], [-1.56, 9.59, 36.21], [0.27, 9.73, 33.79], [-1.53, 9.57, 31.18], [0.41, 9.68, 28.67], [-1.38, 9.78, 26.5], [-3.75, 4.62, 36.21], [-1.93, 4.76, 33.79], [-3.72, 4.61, 31.18], [-2.06, 4.86, 28.62], [-3.76, 4.75, 25.87]], "relaxed_positions_A": [[-2.98, 8.28, 7.14], [3.22, 6.82, 6.99], [-4.22, 11.71, 7.04], [-5.18, 10.15, 7.25], [-5.44, 12.57, 8.08], [-5.26, 7.38, 8.38], [-0.54, 4.41, 8.41], [-6.49, 11.0, 8.37], [-7.67, 9.55, 8.71], [-4.09, 9.22, 8.39], [0.63, 5.96, 8.54], [-9.04, 7.64, 8.49], [1.82, 4.97, 9.81], [-5.54, 10.11, 9.92], [-7.58, 6.81, 9.83], [-0.65, 1.89, 9.9], [-4.03, 6.78, 9.84], [-1.81, 5.27, 9.86], [0.57, 3.33, 9.83], [-6.65, 8.46, 9.86], [0.53, 0.8, 11.22], [0.53, 6.03, 11.32], [-4.18, 9.33, 11.27], [-7.74, 9.51, 11.32], [-6.58, 11.16, 11.31], [-0.5, 4.29, 11.47], [-5.5, 7.73, 11.49], [4.14, 5.86, 11.51], [1.68, 5.17, 12.72], [-5.34, 10.13, 12.72], [-4.26, 11.99, 12.73], [3.07, 6.81, 12.73], [0.66, 3.39, 12.88], [-6.67, 8.58, 12.88], [-0.51, 6.72, 12.9], [-3.15, 8.58, 12.9], [1.73, 2.45, 14.1], [-0.66, 4.34, 14.15], [-5.34, 7.66, 14.15], [-9.0, 7.75, 14.31], [4.31, 6.1, 14.33], [0.66, 5.92, 14.34], [-4.29, 9.42, 14.34], [2.96, 4.19, 14.41], [-3.07, 8.37, 15.76], [-0.73, 6.72, 15.76], [-5.2, 10.24, 15.76], [1.73, 5.34, 15.76], [0.76, 3.41, 15.76], [-6.69, 8.68, 15.76], [2.98, 6.74, 15.76], [-4.29, 11.88, 15.76], [2.96, 4.19, 17.11], [-4.29, 9.42, 17.19], [0.66, 5.92, 17.19], [-5.34, 12.93, 17.19], [-9.0, 7.75, 17.22], [-5.34, 7.66, 17.38], [-0.66, 4.34, 17.38], [1.73, 2.45, 17.43], [-3.15, 8.58, 18.63], [-0.51, 6.72, 18.63], [-6.67, 8.58, 18.64], [0.66, 3.39, 18.64], [3.07, 6.81, 18.79], [-4.26, 11.99, 18.79], [-5.34, 10.13, 18.81], [1.68, 5.17, 18.81], [-5.52, 12.68, 20.02], [-5.51, 7.73, 20.05], [-0.49, 4.3, 20.03], [-6.59, 11.15, 20.2], [-7.72, 9.53, 20.22], [-4.17, 9.35, 20.19], [0.54, 6.02, 20.33], [-9.09, 7.6, 20.25], [1.81, 4.95, 21.67], [-5.56, 10.18, 21.61], [-0.39, 6.82, 21.76], [-0.66, 1.92, 21.5], [-4.07, 6.84, 21.7], [-1.84, 5.32, 21.72], [0.54, 3.37, 21.6], [-6.71, 8.48, 21.73], [0.52, 0.91, 22.95], [0.51, 6.08, 23.3], [-4.21, 9.32, 23.0], [1.72, 2.68, 23.02], [2.92, 4.34, 23.15], [-0.64, 4.3, 23.07], [-5.37, 7.53, 23.07], [4.16, 5.95, 23.45], [-5.71, 9.84, 23.96], [-3.92, 12.35, 24.71], [2.93, 7.19, 24.67], [-2.77, 8.94, 24.16], [-0.57, 1.46, 7.14], [-4.02, 6.82, 6.99], [-1.81, 4.89, 7.04], [-2.77, 3.32, 7.25], [-3.03, 5.74, 8.08], [1.98, 7.38, 8.38], [-2.96, 11.23, 8.41], [-4.08, 4.17, 8.37], [-0.44, 9.55, 8.71], [-1.67, 2.39, 8.39], [-6.61, 5.96, 8.54], [-1.8, 7.64, 8.49], [-5.42, 4.97, 9.81], [-3.12, 3.28, 9.92], [-0.34, 6.81, 9.83], [-3.06, 8.71, 9.9], [3.21, 6.78, 9.84], [-4.23, 12.1, 9.86], [-1.84, 10.15, 9.83], [0.58, 8.46, 9.86], [-1.88, 7.62, 11.22], [-6.71, 6.03, 11.32], [-1.76, 2.51, 11.27], [-0.5, 9.51, 11.32], [-4.16, 4.33, 11.31], [-2.91, 11.11, 11.47], [1.73, 7.73, 11.49], [-3.1, 5.86, 11.51], [-5.56, 5.17, 12.72], [-2.92, 3.31, 12.72], [-1.85, 5.16, 12.73], [-4.17, 6.81, 12.73], [-1.76, 10.22, 12.88], [0.57, 8.58, 12.88], [-7.75, 6.72, 12.9], [-0.73, 1.76, 12.9], [-0.68, 9.28, 14.1], [-3.07, 11.17, 14.15], [1.9, 7.66, 14.15], [-1.76, 7.75, 14.31], [-2.92, 6.1, 14.33], [-6.58, 5.92, 14.34], [-1.88, 2.59, 14.34], [-4.28, 4.19, 14.41], [-0.66, 1.55, 15.76], [-7.97, 6.72, 15.76], [-2.78, 3.41, 15.76], [-5.51, 5.34, 15.76], [-1.65, 10.24, 15.76], [0.55, 8.68, 15.76], [-4.26, 6.74, 15.76], [-1.88, 5.06, 15.76], [-4.28, 4.19, 17.11], [-1.88, 2.59, 17.19], [-6.58, 5.92, 17.19], [-2.92, 6.1, 17.19], [-1.76, 7.75, 17.22], [1.9, 7.66, 17.38], [-3.07, 11.17, 17.38], [-0.68, 9.28, 17.43], [-0.73, 1.76, 18.63], [-7.75, 6.72, 18.63], [0.57, 8.58, 18.64], [-1.76, 10.22, 18.64], [-4.17, 6.81, 18.79], [-1.85, 5.16, 18.79], [-2.92, 3.31, 18.81], [-5.56, 5.17, 18.81], [-3.1, 5.86, 20.02], [1.72, 7.74, 20.05], [-2.9, 11.11, 20.05], [-4.17, 4.34, 20.21], [-0.5, 9.52, 20.26], [-1.78, 2.51, 20.13], [-6.73, 6.05, 20.26], [-1.85, 7.61, 20.33], [-5.42, 4.95, 21.84], [-3.15, 3.34, 21.63], [-7.66, 6.84, 21.69], [-3.08, 8.73, 21.57], [3.17, 6.84, 21.67], [-4.28, 12.09, 21.69], [-1.87, 10.17, 21.7], [0.55, 8.47, 21.71], [-1.83, 7.72, 23.08], [-6.73, 5.99, 23.09], [-1.75, 2.53, 22.89], [-0.4, 9.6, 23.12], [-4.07, 4.25, 23.11], [-3.09, 11.18, 23.03], [1.89, 7.69, 23.05], [-3.08, 5.94, 23.46], [-2.84, 3.29, 24.05], [-1.8, 4.79, 24.68], [-4.69, 6.32, 24.68], [-0.64, 1.84, 24.18], [-4.16, 7.72, 36.23], [-2.34, 7.86, 33.81], [-4.13, 7.7, 31.2], [-2.31, 7.78, 28.57], [-4.18, 7.74, 26.24], [-4.6, 10.82, 36.23], [-2.78, 10.96, 33.81], [-4.57, 10.8, 31.2], [-2.83, 10.94, 28.73], [-4.45, 10.8, 26.25], [-6.79, 5.85, 36.23], [-4.97, 5.99, 33.81], [-6.76, 5.84, 31.2], [-5.07, 5.91, 28.58], [-6.7, 5.91, 25.33], [1.98, 5.23, 36.23], [3.81, 5.37, 33.81], [2.01, 5.22, 31.2], [3.58, 5.35, 28.4], [2.05, 5.11, 25.08], [-0.21, 0.27, 36.23], [-8.04, 7.23, 33.81], [-0.18, 0.26, 31.2], [-8.07, 7.1, 28.61], [-0.09, 0.12, 26.07], [-7.23, 8.96, 36.23], [-5.41, 9.1, 33.81], [-7.2, 8.94, 31.2], [-5.4, 9.09, 28.77], [-7.22, 9.02, 26.39], [-1.09, 6.47, 36.23], [0.73, 6.61, 33.81], [-1.06, 6.46, 31.2], [0.56, 6.45, 28.32], [-0.95, 6.85, 25.18], [1.54, 8.34, 36.23], [-1.46, 1.65, 33.81], [1.57, 8.32, 31.2], [-1.38, 1.59, 28.66], [1.8, 8.23, 26.21], [-0.65, 3.37, 36.23], [1.17, 3.51, 33.81], [-0.62, 3.36, 31.2], [1.12, 3.48, 28.76], [-0.6, 3.83, 26.27], [-1.53, 9.58, 36.23], [0.3, 9.72, 33.81], [-1.5, 9.56, 31.2], [0.42, 9.67, 28.69], [-1.32, 9.78, 26.4], [-3.72, 4.61, 36.23], [-1.9, 4.75, 33.81], [-3.69, 4.6, 31.2], [-1.98, 4.76, 28.72], [-3.65, 4.83, 26.07]], "largest_force_eV_per_A": 0.079}, "notes_on_the_results": {"warnings": ["Li₃NbO₄'s bare levels, and so the dipole, are those of its partly filled plane, and may be far from a real surface's. So may the line-up, where the crystals hardly bond."]}, "run_times": ["structure search with the learned potential PET-MAD and D3 (247 atoms): 704 s on 16 vCPUs (AMD EPYC).", "r²SCAN+rVV10 potentials and edges of a bulk crystal in our DFT code (32 atoms): 9 s on 16 vCPUs (AMD EPYC).", "HSE06 band edges of a bulk crystal in our DFT code (32 atoms): 17 s on 60 vCPUs (AMD EPYC).", "r²SCAN+rVV10 relaxation of a slab in our DFT code, 5 runs (55 to 247 atoms): 45 to 985 s each on 16 vCPUs (AMD EPYC).", "r²SCAN+rVV10 single point of a slab in our DFT code, 2 runs (247 atoms): 357 to 372 s each on 60 vCPUs (Intel Xeon).", "r²SCAN+rVV10 single point of a slab in our DFT code, 3 runs (55 to 192 atoms): 95 to 280 s each on 16 vCPUs (AMD EPYC, Intel Xeon)."]}